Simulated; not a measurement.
{"property": "how strain changes a point defect's energies", "host": "germanium", "formula": "Ge", "defect": "In on a site of Ge paired with an interstitial H", "symbol": "In_Ge–H_i", "method": "Plane-wave PAW DFT, in a supercell of 256 sites with one k-point away from Γ, Gaussian smearing of 0.01 eV and no symmetry, at 0 K and without vibrations, dispersion or spin–orbit coupling. Each charge starts from its own lowest site, structure and spin, which a search of many sites, rebonded shapes and random moves had found in r²SCAN and HSE06, without strain and with an older build. HSE06 relaxed the atoms to 0.005 eV/Å without strain, and to 0.01 at each strain of the series. DD-r²SCAN and r²SCAN each moved the atoms again, without strain. Each method has its own lattice and elastic constants, and its cutoff's middle is 510 eV in HSE06, 570 eV in DD-r²SCAN and 570 eV in r²SCAN. DD-r²SCAN is a dielectric-dependent global hybrid on r²SCAN, whose 5.8% of exact exchange is the inverse of r²SCAN's optical permittivity. Each relaxed cell was searched for lower electronic states. A strained one starts from the unstrained structure and magnetic order, so another form may come lower under strain. Dipoles come from the stress less the perfect supercell's, averaged over the defect's own symmetry.", "known_error": "Against measurements, and as a share of their mean size, HSE06 missed the volumes of 12 dopants in Si, Ge, GaAs and diamond by 20% on average, the pressure shifts of 16 levels in Si, Ge, GaAs and InP by 19%, and the traceless dipoles of 6 defects in Si and diamond by 26%, with every clear sign right. Most of those levels' shifts are largely the band's own. No other host was checked, and so no oxide or nitride.", "definitions": "Strain and stress are positive in tension. The conventional cell's a lies along x and its b in the plane of x and y, and tensors are listed as xx, yy, zz, yz, xz and xy. The elastic dipole is minus the formation energy's slope in the strain, with the atoms' chemical potentials fixed. The relaxation volume is that energy's slope in the pressure, where 1 Å³ is 6.24 meV/GPa. It's the crystal's change of volume at a fixed number of sites. An atom's listed neighbours are only its nearest, and may leave out bonds that are over about a tenth longer. Germanium's gap and conduction edge are taken at L, as in the real crystal, though a method can put Γ lower. Under biaxial strain the crystal is a film on the named plane with a free face, and under uniaxial stress a bar along the named direction with free sides, both by linear elasticity. Slopes are for the printed orientation under each equivalent plane or direction. The series takes at each sign the one that lowers the energy most, as if the defect could turn.", "notes": ["In this host relaxation volumes, and the slopes that follow from them, depend on the supercell's size. In r²SCAN a larger supercell changed 9 of 13 tested states' relaxation volumes in this host by 12 to 36%.", "At a biaxial strain of +1% in HSE06, the charge 0 may have changed its form, as an atom moved 0.31 Å.", "At a biaxial strain of +2% in HSE06, the charge 0 may have changed its form, as an atom moved 0.32 Å.", "At a uniaxial strain of +1% in HSE06, the charge 0 may have changed its form, as an atom moved 0.32 Å."], "host_crystal": {"space_group": "Fd-3m", "a_b_c_Å": {"HSE06": [5.686, 5.686, 5.686], "DD-r²SCAN": [5.667, 5.667, 5.667], "r²SCAN": [5.676, 5.676, 5.676]}, "volume_per_atom_Å3": {"HSE06": 22.98, "DD-r²SCAN": 22.75, "r²SCAN": 22.86}, "bulk_modulus_GPa": {"HSE06": 72, "DD-r²SCAN": 74, "r²SCAN": 72}, "elastic_constants_in_HSE06_GPa": {"C11": 128, "C12": 44, "C44": 68}, "band_gap_eV": {"HSE06": 0.74, "DD-r²SCAN": 0.67, "r²SCAN": 0.43}, "gap_under_pressure_meV_per_GPa": {"HSE06": 51.2, "DD-r²SCAN": 48.4, "r²SCAN": 46.5}}, "states": [{"charge": 0, "net_spin_μB": 0, "structure_in_HSE06": {"point_group_within_0.04_Å": "m", "in_words": "One H lies between the sites, with 1 Ge at 1.56 Å and 1 In at 1.89 Å. One In has 1 H at 1.89 Å and 3 Ge at 2.54 to 2.55 Å, and lies 0.50 Å from a site of Ge, which in the perfect crystal has 4 neighbours at a mean 2.46 Å. The host's other largest moves are Ge by 0.43 Å.", "nearest_atoms_Å": ["H 0.47 0.47 0.68", "In -0.47 -0.47 -0.68", "Ge 1.47 1.47 1.33", "Ge 1.36 -1.73 -1.90", "Ge -1.73 1.36 -1.90", "Ge -1.73 -1.73 1.15"]}, "Bader_charges_and_volumes_in_HSE06": "H -0.42 e and 8.0 Å³; In +0.52 e and 24.1 Å³", "elastic_dipole_eV": {"HSE06": [9.1, 9.1, 9.8, 0.7, 0.7, -0.1], "DD-r²SCAN": [9.3, 9.3, 9.9, 0.6, 0.6, -0.1], "r²SCAN": [9.2, 9.2, 9.7, 0.6, 0.6, 0.0]}, "relaxation_volume_Å3": {"HSE06": 20.7, "DD-r²SCAN": 20.7, "r²SCAN": 20.9}, "slopes_of_the_formation_energy": {"meV_per_%_of_biaxial_strain": {"(0 0 1)": {"HSE06": -114, "DD-r²SCAN": -117, "r²SCAN": -116}, "(0 1 0), (1 0 0)": {"HSE06": -126, "DD-r²SCAN": -127, "r²SCAN": -125}}, "meV_per_%_of_strain_under_uniaxial_stress": {"[1 1 0], [1 0 -1], [0 1 -1]": {"HSE06": -55, "DD-r²SCAN": -56, "r²SCAN": -56}, "[1 -1 0]": {"HSE06": -57, "DD-r²SCAN": -58, "r²SCAN": -57}, "[0 1 1], [1 0 1]": {"HSE06": -68, "DD-r²SCAN": -69, "r²SCAN": -67}}}}], "agreement_of_the_methods": "Each of the defect's volumes and slopes has 3 methods. Of the 6 that aren't close to zero, they agree on every sign, and their range is a median 2% of the largest size.", "series_in_HSE06": {"hydrostatic_pressure": {"volume_change_%": [-1.5, 0.0, 1.5], "pressure_GPa": [1.12, 0.0, -1.04], "band_gap_eV": [0.796, 0.74, 0.686], "charge_0": {"change_in_formation_energy_meV": [141, 0, -139], "mean_distance_from_H_to_its_1_nearest_Ge_Å": [1.56, 1.557, 1.554], "mean_distance_from_In_to_its_1_nearest_H_Å": [1.888, 1.892, 1.894]}}, "biaxial_strain_on_(0 0 1)_unless_another_is_named": {"strain_%": [-2.0, -1.0, 0.0, 1.0, 2.0], "stress_GPa": [-3.05, -1.47, 0.0, 1.36, 2.62], "volume_change_per_unit_strain": 1.3, "band_gap_eV": [0.714, 0.735, 0.74, 0.598, 0.45], "charge_0": {"plane": ["(0 0 1)", "(0 0 1)", null, "(0 1 0)", "(0 1 0)"], "change_in_formation_energy_meV": [216, 110, 0, -130, -260], "mean_distance_from_H_to_its_1_nearest_Ge_Å": [1.564, 1.562, 1.557, 1.561, 1.564], "mean_distance_from_In_to_its_1_nearest_H_Å": [1.899, 1.894, 1.892, 1.903, 1.916]}}, "uniaxial_stress_along_[1 1 0]_unless_another_is_named": {"strain_%": [-1.0, 0.0, 1.0], "stress_GPa": [-1.42, 0.0, 1.35], "volume_change_per_unit_strain": 0.64, "band_gap_eV": [0.639, 0.74, 0.615], "charge_0": {"direction": ["[1 1 0]", null, "[0 1 1]"], "change_in_formation_energy_meV": [49, 0, -72], "mean_distance_from_H_to_its_1_nearest_Ge_Å": [1.563, 1.557, 1.56], "mean_distance_from_In_to_its_1_nearest_H_Å": [1.896, 1.892, 1.903]}}}, "run_times": ["HSE06 relaxation and search for lower states of the perfect supercell, in the DFT code (256 atoms): 115 s on one H200.", "HSE06 relaxation and search for lower states, in the DFT code (257 atoms): 129 s on one H100.", "HSE06 relaxations and searches for lower states under strain of the perfect supercell, in the DFT code, 3 runs (256 atoms): 223 to 445 s each on one H100.", "HSE06 relaxations and searches for lower states under strain of the perfect supercell, in the DFT code, 2 runs (256 atoms): 221 to 415 s each on one H200.", "HSE06 relaxations and searches for lower states under strain, in the DFT code (257 atoms): 1,022 s on one H100.", "DD-r²SCAN relaxation and search for lower states of the perfect supercell, in the DFT code (256 atoms): 132 s on one H200.", "DD-r²SCAN relaxation and search for lower states, in the DFT code (257 atoms): 156 s on one H100.", "r²SCAN relaxation and search for lower states of the perfect supercell, in the DFT code (256 atoms): 295 s on 32 vCPUs (AMD EPYC).", "r²SCAN relaxation and search for lower states, in the DFT code (257 atoms): 790 s on 32 vCPUs (AMD EPYC 9755)."]}